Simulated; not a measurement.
{"series": "Adsorption of the methylaluminium chlorides on hydroxylated β-Ga₂O₃(010), with 5.8 terminal OH and 5.8 bridging OH per nm², beyond DFT", "what_changes": "the number of Cl", "about": "These values are gathered from the members' own records, and the series may have further members that aren't given here. A pair of members is compared in the methods that have both. The methods disagree on it if two put it in opposite orders, each by more than any stated margin, and it's otherwise too close to tell if one is within that margin. Signs are counted likewise. A percentage is null where the mean size is within the margin. Agreement between methods doesn't show that they're right.", "quantities": [{"quantity": "adsorption energy, in eV", "methods_and_checks": ["Plane-wave PAW DFT, with one adsorbate in a periodic slab's cell. A learned potential proposed the poses, r²SCAN+rVV10 relaxed the best, and the other functionals took its lowest structure, which they relaxed again on metals and left as it was elsewhere, so another form may be lower in them. Each value is for the lowest structure found in which the adsorbate stays whole, counted from the clean slab and the free adsorbate, and is negative for binding. A member that reacted in every start, or in effect in its lowest structure, is missing. Reactions weren't searched for and no barrier was calculated, so a member with no remark on a lower product may be only metastable too. Members can also differ in their cell, as each one's coverage shows, and unlike surfaces in their slab's thickness and in how fully they're ended. The methods beyond DFT are single points on r²SCAN+rVV10's structures. The RPA takes the whole slab and PBEsol's orbitals, and rSE adds renormalised single excitations. A CCSD(T)-corrected value is RPA+rSE's on the slab, or failing that r²SCAN+rVV10's, plus CCSD(T)'s difference from it on a capped cluster."], "members": [{"member": "AlMe3", "note": "0.7 per nm²; Al bonded to the surface's O at 1.91 Å; counted from a metastable form of the clean slab; counted from the monomer, though its vapour can be largely dimers; the search also met a lower product of a reaction, at -2.62 eV in r²SCAN+rVV10; in r²SCAN+rVV10 its class is unchecked against measurements; in RPA+rSE its class is unchecked against measurements", "RPA+rSE": -1.48, "RPA": -1.26, "r²SCAN+rVV10": -1.57, "rev-vdW-DF2": -1.31, "RPBE-D3": -1.29, "HSE06-D3": -1.54, "ωB97M-V": -1.53}, {"member": "AlMe2Cl", "note": "0.7 per nm²; Al bonded to the surface's O at 1.84 Å, hydrogen-bonded; counted from a metastable form of the clean slab; counted from the monomer, though its vapour can be largely dimers; in r²SCAN+rVV10 its class is unchecked against measurements; in RPA+rSE its class is unchecked against measurements", "RPA+rSE": -1.95, "RPA": -1.78, "r²SCAN+rVV10": -2.04, "rev-vdW-DF2": -1.76, "RPBE-D3": -1.7, "HSE06-D3": -2.04, "ωB97M-V": -2.02}, {"member": "AlCl3", "note": "0.7 per nm²; Al bonded to the surface's O at 1.88 Å, hydrogen-bonded; counted from a metastable form of the clean slab; counted from the monomer, though its vapour can be largely dimers; the search also met a lower product of a reaction, at -3.16 eV in r²SCAN+rVV10; in r²SCAN+rVV10 its class is unchecked against measurements; in RPA+rSE its class is unchecked against measurements", "RPA+rSE": -2.57, "RPA": -2.14, "r²SCAN+rVV10": -2.66, "rev-vdW-DF2": -2.28, "RPBE-D3": -1.93, "HSE06-D3": -2.63, "ωB97M-V": -2.6}], "agreement": {"margin": 0.05, "all methods": {"on_each_member's_sign": {"agree": 3, "disagree": 0}, "on_each_pair's_order": {"agree": 3, "disagree": 0}}, "RPA against RPA+rSE": {"on_each_member's_sign": {"agree": 3, "disagree": 0}, "on_each_pair's_order": {"agree": 3, "disagree": 0}, "mean_difference": 0.273, "mean_absolute_difference_as_percent_of_the_mean_size": 13.7, "mean_absolute_difference_in_changes_between_members_as_percent_of_their_mean_size": 23.9}, "r²SCAN+rVV10 against RPA+rSE": {"on_each_member's_sign": {"agree": 3, "disagree": 0}, "on_each_pair's_order": {"agree": 3, "disagree": 0}, "mean_difference": -0.09, "mean_absolute_difference_as_percent_of_the_mean_size": 4.5, "mean_absolute_difference_in_changes_between_members_as_percent_of_their_mean_size": 0.0}, "rev-vdW-DF2 against RPA+rSE": {"on_each_member's_sign": {"agree": 3, "disagree": 0}, "on_each_pair's_order": {"agree": 3, "disagree": 0}, "mean_difference": 0.217, "mean_absolute_difference_as_percent_of_the_mean_size": 10.8, "mean_absolute_difference_in_changes_between_members_as_percent_of_their_mean_size": 11.0}, "RPBE-D3 against RPA+rSE": {"on_each_member's_sign": {"agree": 3, "disagree": 0}, "on_each_pair's_order": {"agree": 3, "disagree": 0}, "mean_difference": 0.36, "mean_absolute_difference_as_percent_of_the_mean_size": 18.0, "mean_absolute_difference_in_changes_between_members_as_percent_of_their_mean_size": 41.3}, "HSE06-D3 against RPA+rSE": {"on_each_member's_sign": {"agree": 3, "disagree": 0}, "on_each_pair's_order": {"agree": 3, "disagree": 0}, "mean_difference": -0.07, "mean_absolute_difference_as_percent_of_the_mean_size": 3.5, "mean_absolute_difference_in_changes_between_members_as_percent_of_their_mean_size": 2.8}, "ωB97M-V against RPA+rSE": {"on_each_member's_sign": {"agree": 3, "disagree": 0}, "on_each_pair's_order": {"agree": 3, "disagree": 0}, "mean_difference": -0.05, "mean_absolute_difference_as_percent_of_the_mean_size": 2.5, "mean_absolute_difference_in_changes_between_members_as_percent_of_their_mean_size": 3.7}}}]}